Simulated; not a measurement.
{"formula": "SrHf4(AsO4)6", "space_group": "R-3", "property": "phonon spectrum", "method": {"name": "harmonic phonons by finite displacements in r²SCAN", "program": "The DFT code for the forces and phonopy 4.13 for the interpolation, with our own scripts for the force constants and sums", "known_error": "In our tests of r²SCAN on insulators without moments, the highest optical frequency at Γ, without any longitudinal shift, was typically 1.3% from the measured one (91 crystals) and the entropy at 298 K 1.2% (62), with nine in ten within about 6 and 4%, but one soft polar mode was 30% too low."}, "notes": ["The force constants are from frozen waves at 4 distinct wavevectors, on a superlattice that is at least 17 Å across.", "The LO–TO splitting is from Born charges and ε∞ found by perturbation theory with r²SCAN.", "The optical frequencies at Γ are without the shift of the longitudinal modes.", "The sums over the modes are given whether or not the crystal survives to each temperature, and leave out anharmonicity and thermal expansion.", "An instability between the calculated wavevectors could be missed, as could a weak one to a uniform strain.", "The Debye temperature is that of a Debye spectrum with the same mean frequency, and can lie far from the usual one, which rests on the sound waves.", "The dispersion's lines are in the reciprocal axes of the conventional cell, and run from Γ up to the wave that doubles the primitive cell. A point with * is interpolated, which is least sure for the lowest branches, and can make a real mode imaginary. At ζ = 0 the longitudinal modes have their shift for that direction. Only the lowest and the highest modes are listed, and … stands for the rest.", "Wavevectors q are in the reciprocal axes of the conventional cell.", "The values leave out spin–orbit coupling.", "The remaining notes are on the crystal's structure and ground state.", "The gap in r²SCAN is typically 20 to 30% too narrow, by our tests."], "structure": {"cell": {"a": 8.931, "c": 23.975}, "sites": [["Sr", "3a", 0, 0, 0], ["Hf", "6c", 0, 0, 0.1466], ["Hf", "6c", 0, 0, 0.3553], ["As", "18f", 0.0058, 0.2863, 0.748], ["O", "18f", 0.0044, 0.8119, 0.1914], ["O", "18f", 0.0148, 0.182, 0.0866], ["O", "18f", 0.0746, 0.2184, 0.4012], ["O", "18f", 0.0819, 0.2162, 0.6963]], "relaxed_in": "r²SCAN", "starting_structure": "a guess, made by putting other elements into another crystal's structure, and relaxing or resizing it with learned potentials"}, "values": {"has_imaginary_modes": false, "highest_frequency_cm-1": 1034, "optical_frequencies_at_gamma_cm-1": [45, 45, 60, 60, 84, 84, 84, 86, 86, 99, 110, 110, 110, 110, 110, 121, 124, 130, 130, 156, 165, 175, 175, 176, 176, 179, 180, 196, 196, 198, 200, 216, 224, 224, 233, 233, 238, 240, 251, 251, 253, 253, 269, 269, 286, 286, 290, 291, 291, 319, 319, 325, 328, 333, 352, 352, 365, 365, 374, 374, 376, 378, 378, 379, 398, 404, 404, 408, 416, 417, 437, 437, 461, 468, 468, 486, 486, 510, 805, 805, 813, 813, 831, 838, 849, 849, 852, 855, 855, 864, 864, 864, 864, 922, 938, 938, 942, 942, 970, 1002, 1004, 1008], "highest_longitudinal_frequency_at_gamma_cm-1": 1034, "frequencies_at_zone_boundary_cm-1": {"q = (0, 1/2, 1)": [24, 40, 47, 50, 51, 63, 67, 72, 73, 76, 81, 85, 85, 94, 94, 106, 113, 114, 127, 140, 140, 150, 156, 160, 164, 171, 174, 181, 184, 191, 193, 199, 202, 207, 213, 214, 219, 219, 230, 244, 246, 248, 250, 256, 258, 276, 278, 284, 292, 292, 299, 300, 306, 312, 313, 325, 333, 356, 360, 366, 366, 373, 373, 377, 379, 385, 387, 401, 411, 412, 413, 415, 427, 429, 433, 468, 475, 477, 485, 487, 510, 807, 810, 810, 816, 835, 836, 847, 849, 854, 856, 859, 860, 866, 867, 929, 930, 937, 939, 944, 945, 987, 1002, 1004, 1016], "q = (1/2, 0, 1/2)": [26, 36, 57, 58, 59, 67, 68, 68, 73, 82, 84, 87, 95, 98, 105, 106, 113, 120, 123, 124, 126, 147, 152, 163, 166, 170, 174, 178, 178, 187, 189, 198, 201, 208, 210, 220, 222, 225, 225, 244, 250, 253, 255, 260, 264, 279, 282, 288, 288, 293, 296, 302, 306, 309, 314, 322, 329, 360, 363, 365, 369, 370, 375, 378, 380, 386, 389, 401, 406, 409, 415, 420, 421, 435, 436, 469, 469, 476, 478, 489, 510, 805, 810, 818, 821, 839, 840, 848, 849, 851, 852, 858, 859, 865, 865, 929, 931, 937, 938, 943, 952, 990, 1001, 1006, 1009], "q = (0, 0, 3/2)": [33, 33, 50, 50, 70, 71, 71, 74, 74, 75, 90, 90, 103, 104, 104, 111, 111, 112, 117, 128, 131, 131, 150, 155, 169, 175, 175, 180, 180, 187, 187, 187, 195, 214, 221, 225, 225, 226, 226, 232, 252, 252, 253, 253, 257, 278, 278, 279, 279, 295, 295, 311, 311, 311, 332, 337, 345, 349, 349, 361, 361, 378, 381, 381, 381, 383, 383, 404, 412, 415, 415, 415, 418, 427, 427, 476, 476, 480, 480, 497, 511, 808, 808, 812, 812, 840, 842, 848, 848, 851, 851, 865, 865, 866, 866, 919, 934, 940, 940, 941, 941, 985, 986, 1009, 1034]}, "dispersion_cm-1": {"(ζ, 0, 0)": {"ζ = 0": [0, 0, 0, 45, 51, 60, 60, 84, 84, 84, 86, 87, 99, 110, 110, 110, 110, 113, 121, 124, "…", 970, 978, 1002, 1004, 1008], "ζ = 3/4*": [28, 39, 42, 55, 57, 63, 69, 77, 79, 81, 84, 88, 94, 98, 104, "…", 946, 982, 996, 1007, 1024], "ζ = 3/2": [24, 40, 47, 50, 51, 63, 67, 72, 73, 76, 81, 85, 85, 94, 94, "…", 945, 987, 1002, 1005, 1016]}, "(ζ, ζ, 0)": {"ζ = 0": [0, 0, 0, 45, 51, 60, 60, 84, 84, 84, 86, 87, 99, 110, 110, 110, 110, 113, 121, 124, "…", 970, 978, 1002, 1004, 1008], "ζ = 1/3*": [37, 40, 44, 50, 57, 63, 65, 70, 76, 77, 83, 84, 88, 91, 102, "…", 949, 991, 999, 1006, 1012], "ζ = 1/2": [24, 40, 47, 50, 51, 63, 67, 72, 73, 76, 81, 85, 85, 94, 94, "…", 945, 987, 1002, 1005, 1016]}, "(0, 0, ζ)": {"ζ = 0": [0, 0, 0, 45, 45, 60, 60, 84, 84, 84, 86, 86, 99, 110, 110, 110, 110, 110, 123, 124, 130, 130, 159, 165, "…", 942, 942, 970, 1004, 1007, 1034], "ζ = 3/4*": [31, 31, 43, 43, 48, 60, 60, 79, 83, 83, 93, 93, 97, 103, 103, 109, 109, 113, 120, 127, 131, 131, 155, "…", 942, 942, 975, 998, 1008, 1034], "ζ = 3/2": [33, 33, 51, 51, 70, 71, 71, 74, 74, 75, 90, 90, 103, 104, 104, 111, 111, 112, 117, 128, 131, 131, 150, "…", 941, 941, 985, 986, 1009, 1034]}}, "density_of_states": {"bin_width_cm-1": 100, "percent_of_modes": [14, 17, 18, 15, 12, 1, 0, 0, 13, 7, 2]}, "mean_frequency_cm-1": 397, "mean_frequency_by_element_cm-1": {"Sr": 101, "Hf": 160, "As": 346, "O": 462}, "debye_temperature_of_the_mean_frequency_K": 762, "widest_gap_cm-1": 294, "branch_groups": [{"branches": 75, "range_cm-1": [0, 437], "kinetic_energy_percent": {"O": 62, "As": 18, "Hf": 16}}, {"branches": 5, "range_cm-1": [461, 497], "kinetic_energy_percent": {"O": 70, "As": 27}}, {"branches": 1, "range_cm-1": [509, 511], "kinetic_energy_percent": {"O": 76, "As": 20}}, {"branches": 14, "range_cm-1": [805, 869], "kinetic_energy_percent": {"O": 85, "As": 15}}, {"branches": 10, "range_cm-1": [910, 1034], "kinetic_energy_percent": {"O": 94}}], "zero_point_energy_meV_per_atom": 73.8, "vibrational_free_energy_meV_per_atom": {"50 K": 73, "100 K": 71, "200 K": 60, "298 K": 42, "600 K": -48, "1000 K": -222}, "vibrational_entropy_J_per_K_mol_atoms": {"50 K": 2.3, "100 K": 6.4, "200 K": 14.5, "298 K": 21.1, "600 K": 35.5, "1000 K": 47.4}, "isochoric_heat_capacity_J_per_K_mol_atoms": {"50 K": 3.8, "100 K": 8.6, "200 K": 14.8, "298 K": 18.2, "600 K": 22.5, "1000 K": 24.0}, "isochoric_specific_heat_at_298_K_J_per_g_K": 0.389, "mean_on_site_force_constant_N_per_m": {"Sr": 80, "Hf": 398, "As": 823, "O": 286}, "rms_displacement_along_one_axis_at_298_K_Å": {"Sr": 0.166, "Hf": 0.074, "As": 0.08, "O": 0.125}, "rms_displacement_along_one_axis_at_0_K_Å": {"Sr": 0.055, "Hf": 0.03, "As": 0.036, "O": 0.064}, "rms_displacement_by_axis_at_298_K_Å": {"Sr": {"c": 0.073, "perpendicular to c": 0.196}, "Hf": {"c": 0.069, "perpendicular to c": 0.077}, "As": {"c": 0.085, "perpendicular to c": 0.078}, "O": {"c": 0.13, "perpendicular to c": 0.123}}}, "ground_state": {"method": "r²SCAN", "program": "dft", "energy_above_hull_meV_per_atom": 0, "magnetic_order": "none"}, "notes_on_the_results": {"notes": ["The zone's boundary is listed only where a wave doubles the cell. The softest mode there has 42% of its kinetic energy on Sr, 35% on O and 16% on Hf, and moves the atoms mostly perpendicular to c. Sr moves furthest."]}, "run_times": {"this_property": ["r²SCAN single point (35 atoms, 32 k-points): 52 s on 4 vCPUs (Intel Xeon).", "r²SCAN single point, 163 runs: from 12 s (35 atoms, 32 k-points) to 1.9 min (70 atoms, 16 k-points) on 16 vCPUs, summing to 2.1 h.", "r²SCAN DFPT permittivity and Born charges with their ground state (35 atoms, 16 k-points, further k-points of its own for the field's response): 59 s on 16 vCPUs (Intel Xeon).", "phonopy, phonon spectrum and thermal properties from given force constants (35 atoms): 18 s on 4 vCPUs (AMD EPYC).", "phonopy, phonon density of states from given force constants (35 atoms): 9 s on 4 vCPUs (AMD EPYC).", "phonopy, phonon dispersion from given force constants (35 atoms): 3 s on 4 vCPUs (AMD EPYC).", "Together these used 34 vCPU-hours."]}}